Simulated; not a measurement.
{"formula": "Y6Mg23As", "space_group": "Fm-3m", "property": "orbital make-up of the electronic states", "method": {"name": "r²SCAN, with Löwdin's projections of the states", "program": "our DFT code", "known_error": "In our tests on 61 crystals, our DFT code and VASP agreed within 0.05 eV on a centre and 1 point on a share nine times in ten, but another choice of orbitals often changes a share by 10 to 60% of itself, and typically moves a centre by 0.1 eV, or by 0.3 for an early metal's d and 0.7 for a metal's p."}, "notes": ["Our DFT code projects the states on free atoms' orbitals, made orthogonal by Löwdin's method, and our own script averages over energy, so counts and shares are approximate.", "A shell's centre is the mean energy of the middle 80% of its filled states, over all its element's atoms, and its marks are the means around their 10% and 90% points. Its count includes its share of the bonds, so a formally empty shell has one too.", "Energies are from the Fermi level, and states are counted down to −17 eV. A shell may have gaps between its marks, so its centre is a mean and needn't be a level. Weight in a distant band can pull a mark far out, and the centre too.", "Densities of states are of both spins, and are converged to about 5%, except beside narrow peaks and in dips. Those at the Fermi level are averaged over about 0.1 eV, so beside a steep edge they take in its tail.", "The d shell of Y is wide enough to take in part of the neighbours' states, so its weight in the filled states and at the Fermi level can be too high."], "caution": "Some of these results are doubtful; see the notes after them.", "structure": {"cell": {"a": 14.283}, "sites": [["Y", "24e", 0.2996, 0, 0], ["Mg", "4a", 0, 0, 0], ["Mg", "24d", 0, 0.25, 0.25], ["Mg", "32f", 0.1211, 0.1211, 0.1211], ["Mg", "32f", 0.3304, 0.3304, 0.3304], ["As", "4b", 0.5, 0.5, 0.5]], "relaxed_in": "r²SCAN", "starting_structure": "a guess, made by putting other elements into another crystal's structure, and relaxing or resizing it with learned potentials"}, "values": {"filled_shells": {"Y 4d": {"electrons_per_atom": 2.6, "centre_eV": -1.39, "lower_mark_eV": -3.7, "upper_mark_eV": -0.2}, "As 4s": {"electrons_per_atom": 1.5, "centre_eV": -11.15, "lower_mark_eV": -11.2, "upper_mark_eV": -9.7}, "As 4p": {"electrons_per_atom": 4.0, "centre_eV": -3.15, "lower_mark_eV": -3.9, "upper_mark_eV": -1.8}}, "states_at_the_fermi_level_per_eV_per_atom": 0.56, "mean_states_per_eV_per_atom_in_ranges_from_the_fermi_level": {"−1.5 to 0 eV": 0.53, "−0.3 to 0 eV": 0.51, "0 to 0.3 eV": 0.57, "0 to 1.5 eV": 0.52}, "shares_at_the_fermi_level_percent": {"Y 4d": 44, "the rest": 55}, "states_at_the_fermi_level_per_eV_per_atom_of_its_element": {"Y 4d": 1.25, "As 4s": 0.013, "As 4p": 0.066}}, "ground_state": {"method": "r²SCAN", "program": "our DFT code", "energy_above_hull_meV_per_atom": 0, "magnetic_order": "none"}, "notes_on_the_results": {"notes": ["Within 1.5 eV of the Fermi level the density of states, per eV and atom and averaged over about 0.1 eV, is highest (0.67) at −0.75 eV. Within 1.5 eV of the Fermi level it is lowest (0.34) at +0.55 eV.", "The rest of the states lies in shells that aren't named, such as most elements' outer s, or in no orbital, as between the atoms. At the Fermi level it is so large that the named shells are a poor description. Most metals' empty p shells aren't projected on, so their neighbours' counts and shares take in part of that weight."]}, "run_times": {"this_property": ["Our DFT code, r²SCAN single point with density of states (30 atoms, 5×5×5 k-mesh, 8×8×8 k-mesh for the density of states): 54 s on 16 vCPUs (Intel Xeon)."]}}